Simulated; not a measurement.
{"property": "local vibrational modes of a defect", "host": "polar orthorhombic HfO₂", "formula": "HfO2", "defect": "C on a site of O paired with C on a site of O", "symbol": "C_O–C_O", "charge": "-1", "space_group_of_the_host": "Pca2_1", "series": ["Local modes of C on a site of O paired with another defect, in polar orthorhombic HfO₂", "Local modes of C_O–C_O in polar orthorhombic HfO₂, by charge", "Local modes of C_O–C_O(-1) across hosts"], "method": "Every value is calculated by DFT, and not measured, in the plane-wave PAW program VASP 6.6.1, and is in the meta-GGA r²SCAN unless it's under another method's name. The cell has 96 sites, on the lattice of r²SCAN in our DFT code, with one mean-value k-point, a cutoff of 500 eV and the PAW files C_GW_new, Hf_sv_GW and O_GW_new. Its charge has a uniform background, and its forces no correction for that. Each run began with a rough one in PBEsol, from neutral atoms, whose mismatch in charge can set off a BRMIX warning there. The form and spin that it starts from were the lowest at this charge in HSE06, in a search of many sites, shapes and spins in our DFT code, on an earlier build, in which this charge is stable for some Fermi levels. That leaves out states whose carrier spreads into the host's bands. Such a search misses a lower form in about 4% of cases. r²SCAN relaxed that start, and moved each light atom (C#2 and C#1) by ±0.02 Å along three axes. The other force constants began as the perfect supercell's in r²SCAN, with guessed springs for new bonds. Those that a local mode needs were then calculated, by further moves along it, until at least 95% of it lay along calculated moves. That analysis is by our own code. To compare methods, the screened hybrid HSE06 and the GGAs PBEsol and RPBE were each set to relax the defect in that cell, and to move it there along the highest of those modes, up to three (only the highest of a degenerate set), allowing for a small change in their shape. All keep that one lattice. Each method's own would change its values. There is no dispersion term, spin–orbit coupling, temperature or zero-point expansion of the lattice.", "lab_check": "For modes of heavier atoms, r²SCAN passed a check against 45 measured lines in semiconductors, with none in an oxide. It found no mode for one. Its harmonic values of the rest were 2.0% off on average and 9% at worst, and its changes between defects in one host were 8% off, with the right sign in 269 of the 270 that were over 3%. HSE06 was about 2% off, and PBEsol and RPBE 3 to 4% too low. Over both H and heavier atoms, 45 isotope shifts were 4.6% off. Most of the measured lines were read in abstracts, reviews and tables, and no mode in a gap of the host's bands was among them.", "known_error": "In 95 defects in oxides, nitrides and other crystals with wide gaps, a cell of about twice this size changed local modes by 0.5% on average and 2.6% at most, but for one that relaxed otherwise. A 2×2×2 k-mesh changed those of about 120 defects by 0.2% on average and 3% at most. Harder PAW files at 950 eV changed 115 defects' modes by 0.5% on average and 7% at most. Moving every atom changed three defects' by at most 0.2%. A mode near a band's edge can count as local in one cell and not in another, and one can be missed if it's weakly localised, above all in a gap, or if it lies mostly on a displaced neighbour. Under 1,000 cm⁻¹ HSE06's values, which come from its forces, are now and then rough. ", "definitions": "A local mode here lies outside the perfect crystal's phonon bands (over 1% above their top, or in a gap and 2.5% clear of them), and has at least 30% of its kinetic energy on the light atoms and their neighbours. The defect's other atoms may have modes of their own, which are given apart, and only where they were calculated and lie over 2% above the bands. The point group is that of the atoms within about 3 Å of the defect, to 0.05 Å. Modes that it makes degenerate are given as one, at their mean, since the cell's shape and its k-points can split them, and can lower the point group too. Wavenumbers are harmonic unless they're called anharmonic, and are for each element's commonest isotope. Whether a mode shows in infrared absorption or Raman scattering isn't calculated. A light atom's force constants and own wavenumbers are with every other atom held, along its three principal axes, and aren't lines of a spectrum. Its quartiles are those of the wavenumbers among which its kinetic energy along that axis is shared once all atoms move. Inside the host's bands these are rough, since they rest mostly on the perfect crystal's force constants, and are no sharp lines. A small v is a vacancy.", "notes": ["In the search this charge was stable over less than 0.15 eV of Fermi levels in HSE06, so it may not occur in equilibrium."], "structure_in_r²SCAN": {"shape": "One C lies 0.50 Å from a 4-fold site of O, with 1 C at 1.48 Å, 4 Hf at 2.14 to 2.43 Å and 2 O at 2.75 Å. One C lies 0.57 Å from a 4-fold site of O, with 1 C at 1.48 Å, 4 Hf at 2.18 to 2.54 Å and 4 O at 2.62 to 2.82 Å. Those two atoms are 1.48 Å apart.", "point_group": "C1", "atoms_Å": {"C#1": "0.000 0.000 0.000", "C#2": "-0.118 -0.049 -1.475", "Hf#3": "1.668 -1.088 -0.792", "Hf#4": "-1.371 1.544 -0.640", "Hf#5": "-1.442 -0.911 -3.167", "Hf#6": "1.106 1.298 1.590", "Hf#7": "-1.499 -0.951 1.665", "Hf#8": "1.106 1.410 -3.156", "O#9": "0.551 2.479 -1.479", "O#10": "-2.052 3.205 -1.573"}, "largest_force_left_eV/Å": 0.007}, "electrons_in_r²SCAN": {"net_spin_μB": 1, "moments_in_the_atoms'_spheres_μB": {"C#1": 0.1, "C#2": 0.24, "Hf#5": 0.13, "Hf#6": 0.09, "Hf#7": 0.09, "Hf#8": 0.08}, "least_gap_within_one_spin_at_the_k_point_eV": 1.58, "energies_of_other_net_spins_above_it_unrelaxed_eV": {"3 μB": 2.62}}, "top_of_the_host's_phonon_bands_in_r²SCAN": "786 cm⁻¹, from the force constants of a perfect cell of 144 sites. Those lack the long-range field of the longest longitudinal optical waves, which may lie higher, or in a gap. Without that field a gap among the optical bands can also close, and a mode in it then isn't listed.", "local_modes": [{"r²SCAN_wavenumber_cm⁻¹": 1056, "degeneracy": 1, "lies": "34% above the host's phonon bands", "motion": "It mainly stretches C#2–C#1.", "shares_of_its_kinetic_energy": {"C#1": 0.5, "C#2": 0.5}, "moves_for_a_longest_of_1": {"C#1": "0.02 0.11 0.99", "C#2": "-0.15 -0.10 -0.98"}, "changes_of_bonds_with_those_moves": {"C#1–C#2": 1.99, "C#2–Hf#3": 0.39, "C#2–Hf#4": 0.37, "C#2–Hf#5": -0.85, "C#2–Hf#8": -0.52, "C#2–O#9": 0.16, "C#1–Hf#3": 0.42, "C#1–Hf#4": 0.24, "C#1–Hf#6": -0.75, "C#1–Hf#7": -0.62}, "isotopes_in_r²SCAN": [{"change": "¹³C in place of ¹²C at C#2 and C#1", "wavenumber_cm⁻¹": 1015, "shift_cm⁻¹": -41.2}], "by_method_cm⁻¹": {"r²SCAN": 1056, "HSE06": 1087, "PBEsol": 1078, "RPBE": 1064}, "methods'_range_as_%_of_their_mean": 2.9}, {"r²SCAN_wavenumber_cm⁻¹": 828, "degeneracy": 1, "lies": "5% above the host's phonon bands, but so near them that the longest longitudinal optical waves, which the cell lacks, may reach it", "motion": "C#1 moves to and fro between Hf#3 and Hf#4, lengthening one distance as it shortens the other: an asymmetric stretch.", "shares_of_its_kinetic_energy": {"C#1": 0.73, "O#10": 0.08, "C#2": 0.03}, "moves_for_a_longest_of_1": {"C#1": "-0.80 0.60 0.02", "C#2": "-0.12 0.13 0.10", "O#9": "-0.07 -0.05 0.02", "O#10": "0.08 -0.24 0.15"}, "changes_of_bonds_with_those_moves": {"C#1–C#2": -0.11, "C#2–Hf#3": 0.15, "C#2–Hf#4": -0.22, "C#2–O#9": -0.15, "C#1–Hf#3": 0.96, "C#1–Hf#4": -0.94, "C#1–Hf#7": -0.27}, "isotopes_in_r²SCAN": [{"change": "¹³C in place of ¹²C at C#2 and C#1", "wavenumber_cm⁻¹": 804, "shift_cm⁻¹": -23.6}, {"change": "¹⁸O in place of ¹⁶O at O#10", "wavenumber_cm⁻¹": 825, "shift_cm⁻¹": -3.0}], "by_method_cm⁻¹": {"r²SCAN": 828, "HSE06": 832, "PBEsol": 802, "RPBE": 815}, "methods'_range_as_%_of_their_mean": 3.7}], "light_atoms_in_r²SCAN": [{"atom": "C#2", "neighbours_Å": {"C#1": 1.48, "Hf#3": 2.176, "Hf#4": 2.192, "Hf#5": 2.315, "Hf#8": 2.541, "O#9": 2.615}, "principal_axes": [{"axis": "-0.24 -0.11 -0.96", "force_constant_eV/Å²": 29.5, "own_wavenumber_cm⁻¹": 818, "quartiles_cm⁻¹": [450, 780, 1060]}, {"axis": "0.77 -0.63 -0.12", "force_constant_eV/Å²": 21.7, "own_wavenumber_cm⁻¹": 701, "quartiles_cm⁻¹": [710, 730, 740]}, {"axis": "-0.59 -0.77 0.24", "force_constant_eV/Å²": 9.73, "own_wavenumber_cm⁻¹": 469, "quartiles_cm⁻¹": [350, 460, 550]}]}, {"atom": "C#1", "neighbours_Å": {"C#2": 1.48, "Hf#3": 2.143, "Hf#4": 2.162, "Hf#6": 2.332, "Hf#7": 2.434}, "principal_axes": [{"axis": "0.34 -0.37 -0.86", "force_constant_eV/Å²": 29.9, "own_wavenumber_cm⁻¹": 823, "quartiles_cm⁻¹": [490, 830, 1060]}, {"axis": "0.73 -0.47 0.49", "force_constant_eV/Å²": 26.3, "own_wavenumber_cm⁻¹": 772, "quartiles_cm⁻¹": [670, 830, 830]}, {"axis": "-0.59 -0.80 0.11", "force_constant_eV/Å²": 8.35, "own_wavenumber_cm⁻¹": 435, "quartiles_cm⁻¹": [330, 420, 500]}]}], "bonds_by_method_Å": {"C#1–C#2": {"r²SCAN": 1.48, "HSE06": 1.478, "PBEsol": 1.472, "RPBE": 1.481}}, "host_crystal": {"primitive_cell_Å": ["0.0000 5.0301 0.0000", "0.0000 0.0000 5.0588", "5.2461 0.0000 0.0000"], "supercell_matrices": {"96 sites": [[0, 0, 2], [1, 2, 0], [-2, 0, 1]]}}, "run_times": ["r²SCAN relaxation, force constants and local modes, in VASP, in the small cell (96 atoms): 4,290 s on 32 vCPUs (AMD EPYC).", "HSE06 relaxation and displacements, in VASP, in the small cell (96 atoms): 8,745 s on 32 vCPUs (Intel Xeon).", "PBEsol relaxation and displacements, in VASP, in the small cell (96 atoms): 794 s on 32 vCPUs (AMD EPYC).", "RPBE relaxation and displacements, in VASP, in the small cell (96 atoms): 1,218 s on 32 vCPUs (AMD EPYC).", "r²SCAN single point at another spin, in VASP, in the small cell (96 atoms): 244 s on 32 vCPUs (AMD EPYC)."]}